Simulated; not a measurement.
{"formula": "Cs3Ga3V4O16", "space_group": "P-1", "property": "effective masses", "method": {"name": "r²SCAN without spin–orbit coupling or phonons, as the bare bands' conductivity masses, averaged over each edge's carriers at 300 K", "program": "The DFT code and BoltzTraP2 26.3.1"}, "notes": ["A carrier's mass is the harmonic mean over directions.", "The distance to the next band is the least at one k-point, among the states within 0.1 eV of the edge.", "A density-of-states mass gives the effective density of states at 300 K, and can lie under the conductivity mass where a band isn't parabolic.", "Values are capped at 50 mₑ. A heavier mass is only rough, and the interpolation's noise can make it far too light.", "Coordinates of k are in the reciprocal axes of the conventional cell.", "The remaining notes are on the crystal's structure and ground state.", "In a chromate or an alkali metal's vanadate, the gap in r²SCAN can be too wide, as four were by 15 to 23% in our tests."], "caution": "Some of these results are doubtful; see the notes after them.", "structure": {"cell": {"a": 5.042, "b": 7.418, "c": 11.678, "alpha": 102.65, "beta": 90.08, "gamma": 95.8}, "sites": [["Cs", "1a", 0, 0, 0], ["Cs", "2i", 0.1289, 0.7376, 0.4834], ["Ga", "1e", 0.5, 0.5, 0], ["Ga", "2i", 0.0074, 0.5524, 0.1313], ["V", "2i", 0.4741, 0.14, 0.7695], ["V", "2i", 0.488, 0.6761, 0.7632], ["O", "2i", 0.1797, 0.5541, 0.7477], ["O", "2i", 0.1971, 0.6214, 0.9956], ["O", "2i", 0.2081, 0.7619, 0.2366], ["O", "2i", 0.3005, 0.2894, 0.8733], ["O", "2i", 0.3159, 0.3974, 0.1344], ["O", "2i", 0.3398, 0.1067, 0.639], ["O", "2i", 0.375, 0.3576, 0.3642], ["O", "2i", 0.4657, 0.9221, 0.8143]], "relaxed_in": "r²SCAN", "starting_structure": "a guess, made by putting other elements into another crystal's structure, and relaxing or resizing it with learned potentials"}, "values": {"electron_mass_mₑ": 5.1, "electron_masses_by_direction_mₑ": {"at 7° from b": 2.1, "at 4° from a": 10, "at 4° from the normal to the ab plane": 41}, "electron_density_of_states_mass_mₑ": 9.5, "effective_density_of_conduction_states_at_300_K_per_cm3": 7.3e+20, "conduction_bottom_at": "zone-boundary point k = (0, 0.5, −0.5)", "distance_to_the_next_conduction_band_eV": 0.0, "hole_mass_mₑ": 17, "hole_masses_by_direction_mₑ": {"at 2° from b": 7.1, "at 2° from the normal to the bc plane": 25, "normal to the ab plane": "over 50"}, "hole_density_of_states_mass_mₑ": 14, "effective_density_of_valence_states_at_300_K_per_cm3": 1.3e+21, "valence_top_at": "near k = (−0.24, 0.02, 0.34)", "distance_to_the_next_valence_band_eV": 0.13}, "ground_state": {"method": "r²SCAN", "program": "dft", "energy_above_hull_meV_per_atom": 0, "magnetic_order": "none"}, "notes_on_the_results": {"notes": ["Holes, whose edge lies at a point near k = (−0.24, 0.02, 0.34): 7.12 mₑ at 2° from b, 24.6 at 2° from the normal to the bc plane and 4200 normal to the ab plane, with a harmonic mean of 16.5. Their density-of-states mass, with all bands and valleys, is 13.6 mₑ. At the edge's own wavevector, the next band lies 0.30 eV lower. Among the states within 0.1 eV of the edge, that vertical distance falls to about 0.13 eV."], "on_the_method": {"known_error": "We have no test on bands as narrow as its electrons' and holes', whose masses depend strongly on the functional, and whose real carriers often hop as small polarons."}}, "run_times": {"this_property": ["r²SCAN single point with band energies, 5 runs (26 atoms, 24 k-points): from 16 s (bands at 61 k-points) to 60 s (bands at 320 k-points) on 16 vCPUs (Intel Xeon), summing to 3.0 min.", "r²SCAN single point with band energies (26 atoms, 24 k-points, bands at 2 k-points): 31 s on 4 vCPUs (Intel Xeon).", "BoltzTraP2, band interpolation and Boltzmann transport (26 atoms, 7 bands, 389 irreducible k-points): 5 s on 4 vCPUs (AMD EPYC).", "Together these used 51 vCPU-minutes."]}}